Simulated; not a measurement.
{"material": "Pm-3n Nb₃Te(111) on Pmn2₁ Cu₂MgSiS₄(010)", "family": "metals on semiconductors and insulators", "design": {"substrate": "Cu2MgSiS4", "film": "Nb3Te", "fit": 1}, "method": "One abrupt interface between two stoichiometric slabs in vacuum, at 0 K, with the film strained to the substrate. Indices are on the axes of each space group's standard setting. Each crystal was relaxed beforehand in r²SCAN+rVV10 in VASP. The learned potential PET-MAD ranked its faces and endings, and with D3 chose the arrangement, and but for magnetic metals and some other magnets set the film's thinning and inner displacements and each slab's far face, which DFT holds as they are. r²SCAN+rVV10 in our DFT code (PAW, 480 eV, dipole correction) relaxed up to 6 Å on each side of the interface, and the same atoms of each slab alone, for up to three pairs of endings. The values are those of the pair with the highest work of separation less the cost of its two cuts, which is the potential's less what the bare slabs gain in DFT. Band edges are those of the unstrained bulk crystals in HSE06, plus any spin–orbit shift from r²SCAN in VASP, lined up by the atoms' potentials in each slab's middle, and followed to the interface along any field there.", "check_against_measurements": {"summary": "The barriers were compared with published measurements on 249 pairs, whatever face was measured and with a pair's two barriers related by its measured gap, and were 0.45 eV off for electrons and 0.53 for holes (root mean square), with the largest misses on wide gaps. Their differences between two substrates under one metal beat predicting none, though for electrons only narrowly without the gaps of over 5 eV, but those between two metals on one substrate didn't: they were 0.44 eV off against 0.38, though 70% of those measured at 0.2 eV or more had the right sign. The works were compared with those of 62 pairs, mostly from liquid drops on ceramics or glass and then raised by 28% (the median by which the solid metals' calculated surface energies exceed their liquids' measured surface tensions), and were 0.76 J/m² too high on average, most of all on nitrides, SiC and diamond, and their differences were worse than predicting none (1.04 against 0.54 J/m²). The dipole is unchecked. Where two metals' barriers were calculated to differ by 0.65 eV or more, the measured difference was typically a third of that, so a ranking of metals is the calculation's, and may not hold in real contacts. The 25 electron barriers that were calculated at 0.6 eV or less, with 1.5 eV or more for holes, were 0.5 eV too low on average. About a fifth of the library was added after this comparison: most of its magnets, ordered alloys and semimetals, every crystal of over 24 atoms, and those with Pr, Nd or a noble gas. Eleven electron barriers with those metals, seven of them Cr's, were then 0.77 eV off, or 0.43 without Cr on BN, which was 2.2 eV too low. Three more were stopped unfinished.", "properties": {"electron barrier": {"bar": "missed, with an error in a change of substrate of 0.63 eV, against a bar of 0.40 and 1.31 for predicting no change", "least_change_taken_as_resolved": "0.65 eV"}, "hole barrier": {"bar": "missed, with an error in a change of substrate of 0.80 eV, against a bar of 0.40 and 1.71 for predicting no change", "least_change_taken_as_resolved": "0.8 eV"}}, "failed": {"a barrier's change between two metals on one substrate": "an error of 0.44 eV, against a bar of 0.40 and 0.38 for predicting no change", "work of separation": "an error in a change of 1.04 J/m², against a bar of 0.45 and 0.54 for predicting no change"}}, "known_limit": "Against measurements of liquid metals on crystals with a gap, this method's works of separation did worse than predicting no change. They are those of ideal, clean faces, and can be many times the measured ones, above all on diamond, SiC and nitrides.", "warnings": ["Nothing tests how far the two crystals would react in time, or whether this interface could be grown. Other faces, endings or oxygen contents can give very different values."], "caution": "Some of these results are doubtful; see the notes after them.", "substrate": {"formula": "Cu2MgSiS4", "space_group": "Pmn2_1", "lattice_lengths_A": [7.507, 6.385, 6.154], "face": "(010)", "cells_in_the_ending": 1, "outer_planes_before_relaxing": "Cu₂S₂, MgSiS at 1.0 Å, S at 1.3 Å", "on_the_relaxed_bare_face": "each element's outermost atom lies at a depth of 0.0 Å for S, 0.7 Å for Cu, 1.0 Å for Si and 1.2 Å for Mg", "hse06_gap_eV": 3.11, "r2scan_rvv10_gap_without_spin_orbit_coupling_eV": 2.24, "spin_orbit_coupling_included": true, "bare_ionisation_energy_eV": 6.01, "bare_electron_affinity_eV": 2.91}, "film": {"formula": "Nb3Te", "space_group": "Pm-3n", "lattice_lengths_A": [5.254, 5.254, 5.254], "face": "(111)", "cells_in_the_ending": 1, "outer_planes_before_relaxing": "Nb₃, Te at 0.8 Å, Nb₃ at 1.5 Å, Te at 2.3 Å", "on_the_relaxed_bare_face": "each element's outermost atom lies at a depth of 0.0 Å for Nb and 0.5 Å for Te", "note": "The lattice lengths are the unstrained crystal's, and the bare levels the strained film's.", "bare_work_function_eV": 3.68}, "fit": "2 cells of Nb₃Te(111) on 2 of Cu₂MgSiS₄(010), with [10-1] along [100], in 92.4 Å² and 160 atoms; the film is strained by +1.0% and −4.4% in the plane and +1.6% along its normal", "values": {"electron_barrier_eV": 1.45, "hole_barrier_eV": 1.66, "work_of_separation_J_per_m2": 2.07, "shortest_distance_across_A": 2.42, "interface_dipole_eV": -0.67}, "standard_errors": {}, "definitions": {"electron_barrier_eV": "The substrate's conduction edge less the Fermi level.", "hole_barrier_eV": "The Fermi level less the substrate's valence edge.", "work_of_separation_J_per_m2": "The energy to part the interface into two relaxed slabs, with the film still strained.", "shortest_distance_across_A": "The shortest distance between an atom of the substrate and one of the film.", "interface_dipole_eV": "How far joining raises the film's levels against the substrate's, from where a common vacuum level puts them."}, "search": ["the learned potential PET-MAD, with D3's dispersion, relaxed 32 placings of 2 pairs of endings, and has a work of separation of 2.32 J/m² for this one", "Cu₂MgSiS₄ ends, before relaxing and in one cell of its face, in Cu₂S₂, MgSiS at 1.0 Å, S at 1.3 Å", "Nb₃Te ends, before relaxing and in one cell of its face, in Nb₃, Te at 0.8 Å, Nb₃ at 1.5 Å, Te at 2.3 Å"], "other_endings": ["in the same DFT with Nb₃Te ending in Te, Nb₃ at 0.8 Å, Te at 1.5 Å, Nb₃ at 2.3 Å, which ranks 1.14 J/m² behind: electron barrier 1.05 eV, hole barrier 2.06 eV, dipole −0.02 eV and work of separation 0.95 J/m², with a bare work function of 3.94 eV for Nb₃Te and Nb–S nearest across (its joined cell's furthest atom, of Cu, moved 0.44 Å)"], "bonding": "shortest distance across 2.42 Å (Nb–S, the film's atom first); contacts within 1.17 times their covalent radii and 0.7 Å of both atoms' shortest: Nb–S 14.1 per nm² at 2.42–2.67 Å, Nb–Si 4.3 per nm² at 2.55–2.77 Å, Nb–Cu 18.4 per nm² at 2.61–3.15 Å", "structure": {"cell_A": [[0.0, 7.507, 0.0], [-12.308, 0.0, 0.0], [0.0, 0.0, 43.2]], "symbols": "S S Cu Cu S Si Mg S S Mg Si S Cu Cu S S S S Cu Cu S Si Mg S S Mg Si S Cu Cu S S S S Cu Cu S Si Mg S S Mg Si S Cu Cu S S S S Cu Cu S Si Mg S S Mg Si S Cu Cu S S S S Cu Cu S Si Mg S S Mg Si S Cu Cu S S S S Cu Cu S Si Mg S S Mg Si S Cu Cu S S Te Nb Nb Nb Te Nb Nb Nb Te Nb Nb Nb Te Nb Nb Nb Te Nb Nb Nb Te Nb Nb Nb Te Nb Nb Nb Te Nb Nb Nb Te Nb Nb Nb Te Nb Nb Nb Te Nb Nb Nb Te Nb Nb Nb Te Nb Nb Nb Te Nb Nb Nb Te Nb Nb Nb Te Nb Nb Nb", "substrate_atoms": 96, "positions_from_the_learned_potential_A": [[-5.41, 1.72, 6.57], [-5.41, 5.78, 6.57], [-3.33, 1.86, 7.29], [-3.33, 5.64, 7.29], [-2.11, 7.5, 7.48], [-6.1, 7.51, 7.6], [-6.02, 3.75, 7.8], [-2.36, 3.75, 7.95], [-5.48, 0.0, 9.68], [-3.01, 0.0, 9.78], [-3.03, 3.75, 9.99], [-5.17, 3.75, 10.09], [-12.3, 1.83, 10.86], [-12.3, 5.68, 10.86], [-2.26, 2.02, 10.99], [-2.26, 5.49, 10.98], [-5.35, 1.72, 13.03], [-5.35, 5.79, 13.03], [-3.08, 1.9, 13.13], [-3.08, 5.61, 13.13], [-2.09, 0.0, 13.95], [-6.11, 0.0, 14.05], [-6.09, 3.75, 14.2], [-2.39, 3.75, 14.29], [-5.47, 0.0, 16.09], [-3.02, 0.0, 16.19], [-3.03, 3.75, 16.33], [-5.17, 3.75, 16.44], [-0.01, 1.86, 17.25], [-0.01, 5.65, 17.25], [-2.28, 2.03, 17.36], [-2.28, 5.47, 17.36], [-5.38, 1.74, 19.41], [-5.31, 5.78, 19.36], [-3.12, 2.02, 19.48], [-3.04, 5.55, 19.54], [-2.12, 0.04, 20.19], [-6.2, 7.47, 20.31], [-6.16, 3.8, 20.5], [-2.38, 3.78, 20.88], [-5.41, 7.41, 22.31], [-3.32, 1.16, 22.02], [-3.07, 4.27, 22.92], [-5.18, 3.74, 22.75], [-10.68, 1.84, 23.65], [-0.14, 3.27, 24.62], [-1.92, 1.91, 23.98], [-2.47, 6.5, 23.34], [-11.57, 1.72, 6.57], [-11.57, 5.78, 6.57], [-9.49, 1.86, 7.29], [-9.49, 5.64, 7.29], [-8.26, 7.5, 7.48], [-12.26, 7.51, 7.6], [-12.17, 3.75, 7.8], [-8.51, 3.75, 7.95], [-11.63, 0.0, 9.68], [-9.17, 0.0, 9.78], [-9.19, 3.75, 9.99], [-11.32, 3.75, 10.09], [-6.14, 1.83, 10.86], [-6.15, 5.68, 10.86], [-8.42, 2.02, 10.99], [-8.42, 5.49, 10.98], [-11.51, 1.72, 13.03], [-11.51, 5.79, 13.03], [-9.24, 1.9, 13.13], [-9.24, 5.61, 13.13], [-8.24, 0.0, 13.95], [-12.26, 0.0, 14.05], [-12.25, 3.75, 14.2], [-8.55, 3.75, 14.29], [-11.62, 0.0, 16.09], [-9.17, 0.0, 16.19], [-9.18, 3.75, 16.33], [-11.32, 3.75, 16.44], [-6.16, 1.86, 17.25], [-6.16, 5.65, 17.25], [-8.43, 2.03, 17.36], [-8.43, 5.47, 17.36], [-11.5, 1.77, 19.47], [-11.58, 5.8, 19.5], [-9.19, 2.02, 19.57], [-9.34, 5.51, 19.42], [-8.28, 7.45, 20.02], [-0.03, 0.09, 20.49], [-12.22, 3.75, 20.74], [-8.53, 3.78, 20.93], [-11.69, 0.04, 22.54], [-9.61, 6.08, 22.02], [-8.31, 3.01, 23.09], [-11.28, 4.16, 22.91], [-6.2, 1.55, 23.66], [-6.07, 6.75, 24.57], [-8.66, 0.91, 22.83], [-8.01, 5.63, 24.01], [-8.22, 3.04, 36.63], [-7.63, 5.99, 35.72], [-12.28, 4.73, 35.71], [-10.96, 2.08, 35.69], [-10.32, 6.8, 35.18], [-6.75, 4.07, 34.26], [-8.2, 1.15, 34.28], [-9.84, 3.94, 34.29], [-0.05, 3.04, 33.4], [-11.84, 5.85, 32.8], [-10.32, 1.13, 32.78], [-8.81, 5.87, 32.78], [-8.28, 3.04, 31.99], [-10.85, 4.0, 31.2], [-0.08, 1.18, 31.22], [-7.77, 0.24, 31.23], [-10.35, 6.8, 30.46], [-9.82, 2.09, 29.69], [-8.3, 4.9, 29.69], [-6.77, 2.1, 29.67], [-0.09, 3.02, 28.9], [-8.83, 0.21, 28.12], [-10.36, 4.93, 28.15], [-11.88, 0.26, 28.16], [-8.29, 3.09, 27.36], [-7.74, 5.83, 26.54], [-0.19, 4.91, 26.7], [-10.87, 2.17, 26.58], [-10.47, 6.77, 25.89], [-6.66, 3.79, 24.89], [-8.51, 1.23, 25.24], [-9.78, 4.08, 24.97], [-2.06, 6.8, 36.63], [-1.47, 2.23, 35.72], [-6.13, 0.98, 35.71], [-4.8, 5.84, 35.69], [-4.16, 3.04, 35.18], [-0.59, 0.32, 34.26], [-2.04, 4.9, 34.28], [-3.69, 0.19, 34.29], [-6.2, 6.79, 33.4], [-5.69, 2.09, 32.8], [-4.17, 4.88, 32.78], [-2.65, 2.12, 32.78], [-2.12, 6.8, 31.99], [-4.69, 0.25, 31.2], [-6.23, 4.93, 31.22], [-1.62, 3.99, 31.23], [-4.19, 3.04, 30.46], [-3.68, 5.85, 29.71], [-2.14, 1.16, 29.7], [-0.6, 5.85, 29.69], [-6.28, 6.8, 28.91], [-2.65, 3.98, 28.19], [-4.23, 1.18, 28.19], [-5.75, 4.02, 28.2], [-2.13, 6.85, 27.42], [-1.6, 2.05, 26.53], [-6.29, 1.14, 26.6], [-4.68, 5.92, 26.69], [-4.25, 3.06, 26.02], [-0.66, 7.5, 24.85], [-2.37, 4.97, 25.25], [-3.6, 0.37, 25.16]], "relaxed_positions_A": [[-5.41, 1.72, 6.57], [-5.41, 5.78, 6.57], [-3.33, 1.86, 7.29], [-3.33, 5.64, 7.29], [-2.11, 7.5, 7.48], [-6.1, 7.51, 7.6], [-6.02, 3.75, 7.8], [-2.36, 3.75, 7.95], [-5.48, 0.0, 9.68], [-3.01, 0.0, 9.78], [-3.03, 3.75, 9.99], [-5.17, 3.75, 10.09], [-12.3, 1.83, 10.86], [-12.3, 5.68, 10.86], [-2.26, 2.02, 10.99], [-2.26, 5.49, 10.98], [-5.35, 1.72, 13.03], [-5.35, 5.79, 13.03], [-3.08, 1.9, 13.13], [-3.08, 5.61, 13.13], [-2.09, 0.0, 13.95], [-6.11, 0.0, 14.05], [-6.09, 3.75, 14.2], [-2.39, 3.75, 14.29], [-5.47, 0.0, 16.09], [-3.02, 0.0, 16.19], [-3.03, 3.75, 16.33], [-5.17, 3.75, 16.44], [-0.01, 1.86, 17.25], [-0.01, 5.65, 17.25], [-2.28, 2.03, 17.36], [-2.28, 5.47, 17.36], [-5.38, 1.77, 19.4], [-5.31, 5.78, 19.35], [-3.12, 2.02, 19.47], [-3.05, 5.55, 19.54], [-2.14, 0.05, 20.2], [-6.2, 7.49, 20.3], [-6.17, 3.82, 20.53], [-2.38, 3.78, 20.88], [-5.42, 7.41, 22.29], [-3.35, 1.21, 22.05], [-3.08, 4.35, 22.91], [-5.16, 3.75, 22.76], [-10.77, 1.83, 23.64], [-0.2, 3.29, 24.63], [-1.9, 1.83, 24.02], [-2.53, 6.51, 23.33], [-11.57, 1.72, 6.57], [-11.57, 5.78, 6.57], [-9.49, 1.86, 7.29], [-9.49, 5.64, 7.29], [-8.26, 7.5, 7.48], [-12.26, 7.51, 7.6], [-12.17, 3.75, 7.8], [-8.51, 3.75, 7.95], [-11.63, 0.0, 9.68], [-9.17, 0.0, 9.78], [-9.19, 3.75, 9.99], [-11.32, 3.75, 10.09], [-6.14, 1.83, 10.86], [-6.15, 5.68, 10.86], [-8.42, 2.02, 10.99], [-8.42, 5.49, 10.98], [-11.51, 1.72, 13.03], [-11.51, 5.79, 13.03], [-9.24, 1.9, 13.13], [-9.24, 5.61, 13.13], [-8.24, 0.0, 13.95], [-12.26, 0.0, 14.05], [-12.25, 3.75, 14.2], [-8.55, 3.75, 14.29], [-11.62, 0.0, 16.09], [-9.17, 0.0, 16.19], [-9.18, 3.75, 16.33], [-11.32, 3.75, 16.44], [-6.16, 1.86, 17.25], [-6.16, 5.65, 17.25], [-8.43, 2.03, 17.36], [-8.43, 5.47, 17.36], [-11.52, 1.77, 19.47], [-11.57, 5.8, 19.48], [-9.22, 2.02, 19.58], [-9.32, 5.53, 19.45], [-8.27, 7.47, 20.01], [-0.04, 0.07, 20.48], [-12.22, 3.76, 20.76], [-8.55, 3.79, 20.93], [-11.69, -0.04, 22.53], [-9.59, 6.03, 22.09], [-8.27, 2.99, 23.13], [-11.28, 4.09, 22.94], [-6.15, 1.48, 23.73], [-6.06, 6.71, 24.59], [-8.71, 0.89, 22.87], [-7.98, 5.59, 24.04], [-8.2, 3.03, 36.7], [-7.61, 5.98, 35.79], [-12.27, 4.73, 35.78], [-10.94, 2.07, 35.76], [-10.3, 6.79, 35.25], [-6.73, 4.07, 34.33], [-8.18, 1.14, 34.35], [-9.83, 3.93, 34.36], [-0.04, 3.03, 33.47], [-11.82, 5.84, 32.87], [-10.31, 1.12, 32.85], [-8.79, 5.86, 32.85], [-8.26, 3.04, 32.06], [-10.83, 3.99, 31.27], [-0.06, 1.17, 31.29], [-7.75, 0.23, 31.3], [-10.33, 6.79, 30.53], [-9.8, 2.08, 29.74], [-8.3, 4.88, 29.76], [-6.75, 2.08, 29.72], [-0.06, 3.03, 28.97], [-8.81, 0.2, 28.16], [-10.35, 4.94, 28.17], [-11.86, 0.26, 28.19], [-8.28, 3.08, 27.42], [-7.7, 5.8, 26.56], [-0.21, 4.92, 26.72], [-10.87, 2.18, 26.61], [-10.46, 6.77, 25.91], [-6.6, 3.75, 24.93], [-8.55, 1.24, 25.26], [-9.76, 4.07, 25.0], [-2.05, 6.79, 36.7], [-1.46, 2.22, 35.79], [-6.11, 0.97, 35.78], [-4.79, 5.83, 35.76], [-4.15, 3.03, 35.25], [-0.58, 0.31, 34.33], [-2.03, 4.89, 34.35], [-3.67, 0.18, 34.36], [-6.19, 6.78, 33.47], [-5.67, 2.09, 32.87], [-4.16, 4.88, 32.85], [-2.64, 2.11, 32.85], [-2.11, 6.79, 32.06], [-4.68, 0.24, 31.27], [-6.22, 4.92, 31.29], [-1.6, 3.98, 31.3], [-4.18, 3.04, 30.53], [-3.66, 5.85, 29.78], [-2.12, 1.16, 29.76], [-0.58, 5.84, 29.75], [-6.28, 6.79, 28.97], [-2.61, 3.98, 28.25], [-4.24, 1.16, 28.25], [-5.72, 4.02, 28.27], [-2.14, 6.85, 27.51], [-1.55, 2.04, 26.57], [-6.27, 1.14, 26.61], [-4.69, 5.92, 26.73], [-4.21, 3.07, 26.09], [-0.66, 7.42, 24.89], [-2.4, 5.02, 25.27], [-3.61, 0.38, 25.22]], "largest_force_eV_per_A": 0.055}, "notes_on_the_results": {"warnings": ["The joined cell has rearranged, moving an atom of Cu in Cu₂MgSiS₄ by 2.6 Å, and another search could end elsewhere.", "The crystals have begun to react or mix, and the values include that. These atoms have lost at least half of their shortest bonds to their own crystal, and are bonded to the other: 1 S of Cu₂MgSiS₄ (from Si to Nb) and 1 S of Cu₂MgSiS₄ (from Cu to Nb)."]}, "run_times": ["structure search with the learned potential PET-MAD and D3 (160 atoms): 576 s on 16 vCPUs (AMD EPYC).", "r²SCAN+rVV10 potentials and edges of a bulk crystal in our DFT code (16 atoms): 19 s on 16 vCPUs (Intel Xeon).", "HSE06 band edges of a bulk crystal in our DFT code (16 atoms): 22 s on 16 vCPUs (Intel Xeon).", "r²SCAN+rVV10 relaxation of a slab in our DFT code, 5 runs (64 to 160 atoms): 76 to 1,199 s each on 16 vCPUs (AMD EPYC, Intel Xeon).", "r²SCAN+rVV10 single point of a slab in our DFT code, 5 runs (64 to 160 atoms): 72 to 576 s each on 16 vCPUs (AMD EPYC)."]}